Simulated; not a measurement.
{"material": "Fm-3m NbN(100) on P-4m2 AlInP₂(100) [zincblende (110)]", "family": "metals on semiconductors and insulators", "design": {"substrate": "AlInP2", "film": "NbN", "fit": 1}, "method": "One abrupt interface between two stoichiometric slabs in vacuum, at 0 K, with the film strained to the substrate. Indices are on the axes of each space group's standard setting. Each crystal was relaxed beforehand in r²SCAN+rVV10 in VASP. The learned potential PET-MAD ranked its faces and endings, and with D3 chose the arrangement, and but for magnetic metals and some other magnets set the film's thinning and inner displacements and each slab's far face, which DFT holds as they are. r²SCAN+rVV10 in our DFT code (PAW, 480 eV, dipole correction) relaxed up to 6 Å on each side of the interface, and the same atoms of each slab alone, for up to three pairs of endings. The values are those of the pair with the highest work of separation less the cost of its two cuts, which is the potential's less what the bare slabs gain in DFT. Band edges are those of the unstrained bulk crystals in HSE06, plus any spin–orbit shift from r²SCAN in VASP, lined up by the atoms' potentials in each slab's middle, and followed to the interface along any field there.", "check_against_measurements": {"summary": "The barriers were compared with published measurements on 249 pairs, whatever face was measured and with a pair's two barriers related by its measured gap, and were 0.45 eV off for electrons and 0.53 for holes (root mean square), with the largest misses on wide gaps. Their differences between two substrates under one metal beat predicting none, though for electrons only narrowly without the gaps of over 5 eV, but those between two metals on one substrate didn't: they were 0.44 eV off against 0.38, though 70% of those measured at 0.2 eV or more had the right sign. The works were compared with those of 62 pairs, mostly from liquid drops on ceramics or glass and then raised by 28% (the median by which the solid metals' calculated surface energies exceed their liquids' measured surface tensions), and were 0.76 J/m² too high on average, most of all on nitrides, SiC and diamond, and their differences were worse than predicting none (1.04 against 0.54 J/m²). The dipole is unchecked. Where two metals' barriers were calculated to differ by 0.65 eV or more, the measured difference was typically a third of that, so a ranking of metals is the calculation's, and may not hold in real contacts. The 25 electron barriers that were calculated at 0.6 eV or less, with 1.5 eV or more for holes, were 0.5 eV too low on average. About a fifth of the library was added after this comparison: most of its magnets, ordered alloys and semimetals, every crystal of over 24 atoms, and those with Pr, Nd or a noble gas. Eleven electron barriers with those metals, seven of them Cr's, were then 0.77 eV off, or 0.43 without Cr on BN, which was 2.2 eV too low. Three more were stopped unfinished.", "properties": {"electron barrier": {"bar": "missed, with an error in a change of substrate of 0.63 eV, against a bar of 0.40 and 1.31 for predicting no change", "least_change_taken_as_resolved": "0.65 eV"}, "hole barrier": {"bar": "missed, with an error in a change of substrate of 0.80 eV, against a bar of 0.40 and 1.71 for predicting no change", "least_change_taken_as_resolved": "0.8 eV"}}, "failed": {"a barrier's change between two metals on one substrate": "an error of 0.44 eV, against a bar of 0.40 and 0.38 for predicting no change", "work of separation": "an error in a change of 1.04 J/m², against a bar of 0.45 and 0.54 for predicting no change"}}, "known_limit": "Against measurements of liquid metals on crystals with a gap, this method's works of separation did worse than predicting no change. They are those of ideal, clean faces, and can be many times the measured ones, above all on diamond, SiC and nitrides.", "warnings": ["Under this face, AlInP₂'s ordered cell has planes with unlike shares of In and Al, where a random alloy's are alike. So its bare levels and the values belong to this ordering and ending, and needn't be the alloy's.", "AlInP₂ is a small ordered cell, which stands for a crystal whose mixed atoms are usually disordered. Its gap and band edges may differ from a random one's by a few tenths of an eV.", "Nothing tests how far the two crystals would react in time, or whether this interface could be grown. Other faces, endings or oxygen contents can give very different values."], "substrate": {"formula": "AlInP2", "space_group": "P-4m2", "lattice_lengths_A": [4.0, 4.0, 5.688], "face": "(100)", "cells_in_the_ending": 1, "outer_planes_before_relaxing": "AlP, InP at 2.0 Å", "on_the_relaxed_bare_face": "each element's outermost atom lies at a depth of 0.0 Å for P, 0.7 Å for Al and 2.1 Å for In", "hse06_gap_eV": 2.19, "r2scan_rvv10_gap_without_spin_orbit_coupling_eV": 1.84, "spin_orbit_coupling_included": true, "bare_ionisation_energy_eV": 5.94, "bare_electron_affinity_eV": 3.76}, "film": {"formula": "NbN", "space_group": "Fm-3m", "lattice_lengths_A": [4.404, 4.404, 4.404], "face": "(100)", "cells_in_the_ending": 1, "outer_planes_before_relaxing": "NbN, NbN at 2.2 Å", "on_the_relaxed_bare_face": "each element's outermost atom lies at a depth of 0.0 Å for N and 0.3 Å for Nb", "note": "The lattice lengths are the unstrained crystal's, and the bare levels the strained film's.", "bare_work_function_eV": 3.19}, "fit": "12 cells of NbN(100) on 5 of AlInP₂(100), with [02-1] along [02-1], in 113.7 Å² and 244 atoms; the film is strained by +1.5% and −3.7% in the plane and +0.7% along its normal", "values": {"electron_barrier_eV": 0.91, "hole_barrier_eV": 1.28, "work_of_separation_J_per_m2": 1.06, "shortest_distance_across_A": 1.89, "interface_dipole_eV": -1.48}, "standard_errors": {}, "definitions": {"electron_barrier_eV": "The substrate's conduction edge less the Fermi level.", "hole_barrier_eV": "The Fermi level less the substrate's valence edge.", "work_of_separation_J_per_m2": "The energy to part the interface into two relaxed slabs, with the film still strained.", "shortest_distance_across_A": "The shortest distance between an atom of the substrate and one of the film.", "interface_dipole_eV": "How far joining raises the film's levels against the substrate's, from where a common vacuum level puts them."}, "search": ["the learned potential PET-MAD, with D3's dispersion, relaxed 32 placings of 2 pairs of endings, and has a work of separation of 0.86 J/m² for this one", "AlInP₂ ends, before relaxing and in one cell of its face, in AlP, InP at 2.0 Å", "NbN ends, before relaxing and in one cell of its face, in NbN, NbN at 2.2 Å", "AlInP₂'s indices are on its ordered cell's axes, and its (100) is the (110) face of its parent zincblende"], "other_endings": ["in the same DFT with AlInP₂ ending in InP, AlP at 2.0 Å, which ranks 0.07 J/m² behind: electron barrier 1.09 eV, hole barrier 1.10 eV, dipole −1.49 eV and work of separation 0.99 J/m², with a bare ionisation energy of 5.78 eV for AlInP₂ and Nb–P nearest across (its joined cell's furthest atom, of In, moved 0.42 Å)"], "bonding": "shortest distance across 1.89 Å (N–Al, the film's atom first); contacts within 1.17 times their covalent radii and 0.7 Å of both atoms' shortest: N–Al 0.9 per nm² at 1.89 Å, Nb–P 5.3 per nm² at 2.64–3.00 Å, Nb–Al 2.6 per nm² at 2.78–3.23 Å", "structure": {"cell_A": [[-7.999, 5.688, 0.0], [-4.0, -11.376, 0.0], [0.0, 0.0, 46.08]], "symbols": "In P Al P In P Al P In P Al P In P Al P In P Al P In P Al P In P Al P In P Al P In P Al P In P Al P In P Al P In P Al P In P Al P In P Al P In P Al P In P Al P In P Al P In P Al P In P Al P In P Al P In P Al P In P Al P In P Al P In P Al P In P Al P Nb N Nb N Nb N Nb N Nb N Nb N Nb N Nb N Nb N Nb N Nb N Nb N Nb N Nb N Nb N Nb N Nb N Nb N Nb N Nb N Nb N Nb N Nb N Nb N Nb N Nb N Nb N Nb N Nb N Nb N Nb N Nb N Nb N Nb N Nb N Nb N Nb N Nb N Nb N Nb N Nb N Nb N Nb N Nb N Nb N Nb N Nb N Nb N Nb N Nb N Nb N Nb N Nb N Nb N Nb N Nb N Nb N Nb N Nb N Nb N Nb N Nb N Nb N Nb N Nb N Nb N Nb N Nb N Nb N Nb N Nb N Nb N", "substrate_atoms": 100, "positions_from_the_learned_potential_A": [[-8.01, -6.11, 7.7], [-6.0, -1.75, 7.12], [-6.0, -2.87, 9.21], [-8.0, -4.16, 9.26], [-8.0, -5.71, 11.3], [-6.0, -1.58, 11.25], [-6.0, -2.84, 13.27], [-8.0, -4.14, 13.27], [-8.0, -5.69, 15.27], [-6.0, -1.55, 15.27], [-6.0, -2.84, 17.27], [-8.0, -4.14, 17.27], [-8.0, -5.69, 19.27], [-6.0, -1.55, 19.27], [-5.98, -2.86, 21.24], [-7.97, -4.15, 21.26], [-7.87, -5.73, 23.22], [-6.05, -1.54, 23.23], [-5.87, -3.11, 24.96], [-7.8, -4.43, 25.37], [-8.01, -0.42, 7.7], [-6.0, 3.94, 7.12], [-6.0, 2.82, 9.21], [-8.0, 1.53, 9.26], [-8.0, -0.02, 11.3], [-6.0, 4.11, 11.25], [-6.0, 2.84, 13.27], [-8.0, 1.55, 13.27], [-8.0, -0.0, 15.27], [-6.0, 4.14, 15.27], [-6.0, 2.84, 17.27], [-8.0, 1.55, 17.27], [-8.0, -0.0, 19.27], [-6.0, 4.14, 19.27], [-6.03, 2.87, 21.24], [-8.01, 1.54, 21.29], [-8.06, -0.0, 23.32], [-10.06, -7.05, 23.14], [-6.18, 2.69, 24.74], [-8.16, 1.6, 25.32], [-4.01, -6.11, 7.7], [-2.0, -1.75, 7.12], [-2.0, -2.87, 9.21], [-4.0, -4.16, 9.26], [-4.0, -5.71, 11.3], [-2.0, -1.58, 11.25], [-2.0, -2.84, 13.27], [-4.0, -4.14, 13.27], [-4.0, -5.69, 15.27], [-2.0, -1.55, 15.27], [-2.0, -2.84, 17.27], [-4.0, -4.14, 17.27], [-4.0, -5.69, 19.27], [-2.0, -1.55, 19.27], [-2.03, -2.87, 21.23], [-4.0, -4.2, 21.33], [-3.92, -5.82, 23.34], [-2.02, -1.5, 23.15], [-2.04, -2.58, 25.25], [-3.81, -4.17, 25.21], [-4.01, -0.42, 7.7], [-6.0, -7.44, 7.12], [-6.0, -8.56, 9.21], [-4.0, 1.53, 9.26], [-4.0, -0.02, 11.3], [-6.0, -7.27, 11.25], [-6.0, -8.53, 13.27], [-4.0, 1.55, 13.27], [-4.0, -0.0, 15.27], [-6.0, -7.24, 15.27], [-6.0, -8.53, 17.27], [-4.0, 1.55, 17.27], [-4.0, -0.0, 19.27], [-6.0, -7.24, 19.27], [-6.01, -8.54, 21.27], [-4.03, 1.57, 21.28], [-4.04, -0.02, 23.25], [-5.95, -7.33, 23.33], [-6.19, -8.58, 25.37], [-4.25, 1.6, 25.22], [-8.01, 5.27, 7.7], [-10.0, -1.75, 7.12], [-10.0, -2.87, 9.21], [-4.0, -9.85, 9.26], [-8.0, 5.67, 11.3], [-10.0, -1.58, 11.25], [-10.0, -2.84, 13.27], [-4.0, -9.83, 13.27], [0.0, 0.0, 15.27], [-10.0, -1.55, 15.27], [-10.0, -2.84, 17.27], [-4.0, -9.83, 17.27], [0.0, 0.0, 19.27], [-10.0, -1.55, 19.27], [-9.98, -2.86, 21.24], [-4.0, -9.79, 21.24], [-4.12, -11.26, 23.28], [-9.93, -1.68, 23.28], [-9.89, -3.02, 25.28], [-4.07, -9.87, 25.36], [-3.42, 0.47, 38.68], [-5.42, -9.96, 38.96], [-5.42, -9.96, 36.75], [-3.42, 0.47, 36.54], [-3.42, 0.47, 34.37], [-5.42, -9.96, 34.38], [-5.31, -9.81, 32.22], [-3.28, 0.59, 32.2], [-3.52, 0.43, 29.99], [-5.56, -9.94, 30.01], [-5.26, -9.95, 27.82], [-3.37, 0.47, 27.82], [-6.42, 1.42, 38.68], [-4.42, 2.36, 38.96], [-4.42, 2.37, 36.75], [-6.42, 1.42, 36.54], [-6.42, 1.42, 34.37], [-4.42, 2.36, 34.38], [-4.54, 2.36, 32.21], [-6.58, 1.44, 32.18], [-6.3, 1.53, 29.96], [-4.31, 2.43, 29.97], [-4.46, 2.33, 27.75], [-6.42, 1.43, 27.83], [-1.42, -3.32, 38.68], [-7.42, 3.31, 38.96], [-7.42, 3.32, 36.75], [-1.42, -3.32, 36.54], [-1.42, -3.32, 34.37], [-7.42, 3.31, 34.38], [-7.31, 3.46, 32.26], [-1.3, -3.2, 32.24], [-1.55, -3.37, 30.07], [-7.53, 3.32, 30.01], [-7.35, 3.37, 27.88], [-1.46, -3.32, 27.94], [-4.42, -2.38, 38.68], [-2.42, -1.43, 38.96], [-2.42, -1.42, 36.75], [-4.42, -2.37, 36.54], [-4.42, -2.38, 34.37], [-2.42, -1.43, 34.38], [-2.58, -1.45, 32.18], [-4.61, -2.38, 32.18], [-4.33, -2.27, 29.96], [-2.31, -1.37, 30.0], [-2.49, -1.42, 27.83], [-4.46, -2.35, 27.76], [-7.42, -1.43, 38.68], [-5.42, -0.48, 38.96], [-5.42, -0.48, 36.75], [-7.42, -1.43, 36.54], [-7.42, -1.43, 34.37], [-5.42, -0.48, 34.38], [-5.32, -0.34, 32.2], [-7.3, -1.31, 32.12], [-7.51, -1.44, 29.85], [-5.55, -0.48, 29.99], [-5.39, -0.45, 27.89], [-7.41, -1.38, 27.59], [-2.42, -6.17, 38.68], [-8.42, 0.47, 38.96], [-8.42, 0.47, 36.75], [-2.42, -6.17, 36.54], [-2.42, -6.17, 34.37], [-8.42, 0.47, 34.38], [-8.57, 0.46, 32.2], [-2.58, -6.16, 32.13], [-2.35, -6.06, 29.88], [-8.31, 0.55, 29.99], [-8.44, 0.49, 27.81], [-2.46, -6.1, 27.64], [-5.42, -5.22, 38.68], [-3.42, -4.27, 38.96], [-3.42, -4.27, 36.75], [-5.42, -5.22, 36.54], [-5.42, -5.22, 34.37], [-3.42, -4.27, 34.38], [-3.33, -4.15, 32.21], [-5.32, -5.13, 32.12], [-5.53, -5.24, 29.85], [-3.56, -4.27, 30.02], [-3.51, -4.28, 27.79], [-5.49, -5.18, 27.67], [-8.42, -4.27, 38.68], [-6.42, -3.32, 38.96], [-6.42, -3.32, 36.75], [-8.41, -4.27, 36.54], [-8.42, -4.27, 34.37], [-6.42, -3.33, 34.38], [-6.58, -3.35, 32.22], [-8.62, -4.27, 32.23], [-8.32, -4.16, 30.07], [-6.3, -3.24, 29.97], [-6.6, -3.34, 27.77], [-8.57, -4.22, 27.98], [-3.42, -9.01, 38.68], [-9.42, -2.38, 38.96], [-9.42, -2.37, 36.75], [-3.42, -9.01, 36.54], [-3.42, -9.01, 34.37], [-9.42, -2.38, 34.38], [-9.3, -2.23, 32.25], [-3.28, -8.89, 32.23], [-3.53, -9.07, 30.07], [-9.53, -2.36, 30.06], [-9.41, -2.22, 27.87], [-3.4, -8.91, 27.96], [-6.42, -8.06, 38.68], [-4.42, -7.12, 38.96], [-4.42, -7.11, 36.75], [-6.42, -8.06, 36.54], [-6.42, -8.06, 34.37], [-4.42, -7.12, 34.38], [-4.56, -7.13, 32.26], [-6.55, -8.03, 32.03], [-6.4, -7.98, 29.69], [-4.36, -7.07, 30.0], [-4.47, -7.04, 27.88], [-6.36, -8.02, 27.25], [-9.42, -7.12, 38.68], [-7.42, -6.17, 38.96], [-7.42, -6.16, 36.75], [-9.41, -7.11, 36.54], [-9.42, -7.12, 34.37], [-7.42, -6.17, 34.38], [-7.34, -6.04, 32.21], [-9.32, -7.02, 32.08], [-9.48, -7.15, 29.77], [-7.53, -6.16, 29.94], [-7.47, -6.05, 27.73], [-9.44, -7.06, 27.52], [-0.42, -0.48, 38.68], [-10.42, -5.22, 38.96], [-10.42, -5.22, 36.75], [-0.42, -0.48, 36.54], [-0.42, -0.48, 34.37], [-10.42, -5.22, 34.38], [-10.58, -5.25, 32.21], [-0.61, -0.48, 32.15], [-0.35, -0.37, 29.92], [-10.3, -5.18, 29.99], [-10.59, -5.22, 27.86], [-0.49, -0.54, 27.74]], "relaxed_positions_A": [[-8.01, -6.11, 7.7], [-6.0, -1.75, 7.12], [-6.0, -2.87, 9.21], [-8.0, -4.16, 9.26], [-8.0, -5.71, 11.3], [-6.0, -1.58, 11.25], [-6.0, -2.84, 13.27], [-8.0, -4.14, 13.27], [-8.0, -5.69, 15.27], [-6.0, -1.55, 15.27], [-6.0, -2.84, 17.27], [-8.0, -4.14, 17.27], [-8.0, -5.69, 19.27], [-6.0, -1.55, 19.27], [-6.0, -2.86, 21.24], [-8.0, -4.15, 21.27], [-7.92, -5.73, 23.25], [-6.05, -1.54, 23.24], [-5.94, -3.24, 24.84], [-7.86, -4.4, 25.42], [-8.01, -0.42, 7.7], [-6.0, 3.94, 7.12], [-6.0, 2.82, 9.21], [-8.0, 1.53, 9.26], [-8.0, -0.02, 11.3], [-6.0, 4.11, 11.25], [-6.0, 2.84, 13.27], [-8.0, 1.55, 13.27], [-8.0, 0.0, 15.27], [-6.0, 4.14, 15.27], [-6.0, 2.84, 17.27], [-8.0, 1.55, 17.27], [-8.0, 0.0, 19.27], [-6.0, 4.14, 19.27], [-6.03, 2.85, 21.25], [-8.01, 1.52, 21.32], [-8.06, 0.03, 23.4], [-10.08, -7.08, 23.16], [-6.18, 2.7, 24.82], [-8.16, 1.62, 25.49], [-4.01, -6.11, 7.7], [-2.0, -1.75, 7.12], [-2.0, -2.87, 9.21], [-4.0, -4.16, 9.26], [-4.0, -5.71, 11.3], [-2.0, -1.58, 11.25], [-2.0, -2.84, 13.27], [-4.0, -4.14, 13.27], [-4.0, -5.69, 15.27], [-2.0, -1.55, 15.27], [-2.0, -2.84, 17.27], [-4.0, -4.14, 17.27], [-4.0, -5.69, 19.27], [-2.0, -1.55, 19.27], [-2.02, -2.86, 21.25], [-4.0, -4.19, 21.32], [-3.91, -5.75, 23.37], [-2.01, -1.52, 23.19], [-2.08, -2.58, 25.3], [-3.86, -4.14, 25.33], [-4.01, -0.42, 7.7], [-6.0, -7.44, 7.12], [-6.0, -8.56, 9.21], [-4.0, 1.53, 9.26], [-4.0, -0.02, 11.3], [-6.0, -7.27, 11.25], [-6.0, -8.53, 13.27], [-4.0, 1.55, 13.27], [-4.0, 0.0, 15.27], [-6.0, -7.24, 15.27], [-6.0, -8.53, 17.27], [-4.0, 1.55, 17.27], [-4.0, 0.0, 19.27], [-6.0, -7.24, 19.27], [-6.01, -8.55, 21.24], [-4.03, 1.55, 21.29], [-4.03, -0.05, 23.28], [-5.94, -7.26, 23.21], [-6.13, -8.59, 25.14], [-4.21, 1.62, 25.19], [-8.01, 5.27, 7.7], [-10.0, -1.75, 7.12], [-10.0, -2.87, 9.21], [-4.0, -9.85, 9.26], [-8.0, 5.67, 11.3], [-10.0, -1.58, 11.25], [-10.0, -2.84, 13.27], [-4.0, -9.83, 13.27], [0.0, 0.0, 15.27], [-10.0, -1.55, 15.27], [-10.0, -2.84, 17.27], [-4.0, -9.83, 17.27], [0.0, 0.0, 19.27], [-10.0, -1.55, 19.27], [-9.99, -2.83, 21.27], [-4.0, -9.8, 21.25], [-4.12, -11.26, 23.31], [-9.95, -1.65, 23.34], [-9.93, -3.0, 25.33], [-4.09, -9.9, 25.41], [-3.48, 0.35, 38.83], [-5.48, -10.08, 39.12], [-5.48, -10.08, 36.91], [-3.47, 0.35, 36.7], [-3.48, 0.35, 34.53], [-5.48, -10.08, 34.53], [-5.39, -9.98, 32.37], [-3.32, 0.33, 32.26], [-3.51, 0.3, 29.96], [-5.56, -10.12, 30.07], [-5.46, -10.02, 27.85], [-3.36, 0.31, 27.68], [-6.48, 1.3, 38.83], [-4.48, 2.24, 39.12], [-4.48, 2.25, 36.91], [-6.47, 1.3, 36.7], [-6.48, 1.3, 34.53], [-4.48, 2.24, 34.53], [-4.53, 2.13, 32.4], [-6.6, 1.32, 32.29], [-6.42, 1.39, 30.03], [-4.45, 2.26, 30.1], [-4.26, 2.21, 27.8], [-6.31, 1.24, 27.89], [-1.48, -3.44, 38.83], [-7.48, 3.19, 39.12], [-7.47, 3.19, 36.91], [-1.47, -3.44, 36.7], [-1.48, -3.44, 34.53], [-7.48, 3.19, 34.53], [-7.36, 3.33, 32.41], [-1.29, -3.46, 32.36], [-1.57, -3.55, 30.18], [-7.57, 3.2, 30.17], [-7.35, 3.05, 27.99], [-1.5, -3.47, 28.08], [-4.48, -2.5, 38.83], [-2.48, -1.55, 39.12], [-2.48, -1.55, 36.91], [-4.47, -2.49, 36.7], [-4.48, -2.5, 34.53], [-2.48, -1.55, 34.53], [-2.56, -1.7, 32.36], [-4.64, -2.48, 32.34], [-4.34, -2.43, 30.16], [-2.34, -1.55, 30.16], [-2.36, -1.49, 27.96], [-4.45, -2.51, 27.97], [-7.48, -1.55, 38.83], [-5.48, -0.6, 39.12], [-5.48, -0.6, 36.91], [-7.47, -1.55, 36.7], [-7.48, -1.55, 34.53], [-5.48, -0.6, 34.53], [-5.37, -0.44, 32.41], [-7.28, -1.54, 32.29], [-7.53, -1.67, 30.08], [-5.55, -0.61, 30.14], [-5.31, -0.57, 28.05], [-7.39, -1.55, 27.8], [-2.48, -6.29, 38.83], [-8.48, 0.35, 39.12], [-8.47, 0.35, 36.91], [-2.47, -6.29, 36.7], [-2.48, -6.29, 34.53], [-8.48, 0.35, 34.53], [-8.53, 0.21, 32.36], [-2.61, -6.29, 32.3], [-2.38, -6.2, 30.02], [-8.35, 0.35, 30.11], [-8.49, 0.29, 27.92], [-2.6, -6.29, 27.79], [-5.48, -5.34, 38.83], [-3.48, -4.39, 39.12], [-3.48, -4.39, 36.91], [-5.47, -5.34, 36.7], [-5.48, -5.34, 34.53], [-3.48, -4.39, 34.53], [-3.39, -4.25, 32.38], [-5.33, -5.33, 32.25], [-5.49, -5.35, 29.94], [-3.56, -4.41, 30.18], [-3.62, -4.47, 27.94], [-5.55, -5.35, 27.71], [-8.48, -4.39, 38.83], [-6.48, -3.44, 39.12], [-6.48, -3.44, 36.91], [-8.47, -4.39, 36.7], [-8.48, -4.39, 34.53], [-6.48, -3.45, 34.53], [-6.54, -3.57, 32.38], [-8.6, -4.41, 32.36], [-8.35, -4.26, 30.15], [-6.3, -3.41, 30.15], [-6.66, -3.52, 27.97], [-8.59, -4.42, 28.1], [-3.48, -9.13, 38.83], [-9.48, -2.5, 39.12], [-9.47, -2.49, 36.91], [-3.47, -9.13, 36.7], [-3.48, -9.13, 34.53], [-9.48, -2.5, 34.53], [-9.34, -2.36, 32.39], [-3.32, -9.1, 32.4], [-3.57, -9.21, 30.23], [-9.59, -2.51, 30.2], [-9.45, -2.32, 27.99], [-3.45, -9.1, 28.13], [-6.48, -8.18, 38.83], [-4.48, -7.24, 39.12], [-4.48, -7.23, 36.91], [-6.47, -8.18, 36.7], [-6.48, -8.18, 34.53], [-4.48, -7.24, 34.53], [-4.58, -7.31, 32.4], [-6.59, -8.19, 32.23], [-6.49, -8.21, 29.98], [-4.45, -7.23, 30.13], [-4.63, -7.28, 27.99], [-6.33, -8.09, 26.95], [-9.48, -7.24, 38.83], [-7.48, -6.29, 39.12], [-7.47, -6.29, 36.91], [-9.47, -7.23, 36.7], [-9.48, -7.24, 34.53], [-7.48, -6.29, 34.53], [-7.37, -6.2, 32.38], [-9.33, -7.23, 32.23], [-9.56, -7.26, 29.89], [-7.52, -6.3, 30.06], [-7.44, -6.37, 27.88], [-9.44, -7.26, 27.62], [-0.48, -0.6, 38.83], [-10.48, -5.34, 39.12], [-10.47, -5.34, 36.91], [-0.47, -0.6, 36.7], [-0.48, -0.6, 34.53], [-10.48, -5.34, 34.53], [-10.56, -5.46, 32.37], [-0.62, -0.61, 32.32], [-0.39, -0.53, 30.08], [-10.33, -5.3, 30.2], [-10.57, -5.39, 28.06], [-0.47, -0.63, 27.88]], "largest_force_eV_per_A": 0.078}, "run_times": ["structure search with the learned potential PET-MAD and D3 (244 atoms): 651 s on 16 vCPUs (AMD EPYC).", "r²SCAN+rVV10 potentials and edges of a bulk crystal in our DFT code (4 atoms): 5 s on 16 vCPUs (AMD EPYC).", "HSE06 band edges of a bulk crystal in our DFT code (4 atoms): 7 s on 16 vCPUs (AMD EPYC).", "r²SCAN+rVV10 relaxation of a slab in our DFT code, 8 runs (100 to 244 atoms): 46 to 2,609 s each on 16 vCPUs (AMD EPYC, Intel Xeon).", "r²SCAN+rVV10 single point of a slab in our DFT code, 2 runs (244 atoms): 311 to 368 s each on 60 vCPUs (AMD EPYC).", "r²SCAN+rVV10 single point of a slab in our DFT code, 3 runs (100 to 144 atoms): 86 to 220 s each on 16 vCPUs (AMD EPYC, Intel Xeon)."]}